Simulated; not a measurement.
{"title": "Electromigration barriers: the Zr vacancy in Zr2Si", "crystal": {"formula": "Zr2Si", "structure": "CuAl2 type", "space group": "I4/mcm (140)", "r²SCAN conventional cell's edges in Å, and its angles": [6.629, 6.629, 5.298, 90.0, 90.0, 90.0]}, "method": "Plane-wave PAW DFT in our DFT code, in a periodic cell of 96 sites, at the perfect crystal's lattice at 0 K, with no spin–orbit coupling or zero-point energy. The learned potential PET-MAD proposed the starting structures, and gives none of the values. Structures and vibrations are r²SCAN's, without spin, with 0.25 eV of Gaussian smearing and k-points about 0.24 Å⁻¹ apart. Energies are single points on an interpolated mesh that is three times as fine, extrapolated from 0.15 eV of smearing to none, each with a search for lower electronic and magnetic states at 0.34 Å⁻¹. PBEsol and RPBE take those structures, scaled to their own volumes of the crystal. The smooth cutoff's middle is 360 eV in r²SCAN and 360 eV in the others. Each energy is corrected to zero pressure, by r²SCAN's stress and bulk modulus.", "lab_check": "This method missed its lab check. The main method differed from the measured values of 12 energies of vacancies' formation and migration by 12% on average; 5 elements' activation energies of self-diffusion by 3% on average; 5 elements' diffusion coefficients at high temperatures by a factor of 6.9 on average (all too low); 7 tracers' activation energies in compounds by 27% on average (5 too high); and 4 tracers' diffusion coefficients in compounds by a factor of 110 on average (all too low). Those are in Al, Co, Cu, Mo, MoSi2, Ni2Si, Ni3Al, NiAl, TiAl and W, and we found no firm value for Ru, Rh or Ir. Only the compounds' tracers were outside our limits. Compounds were taken as exactly stoichiometric, though a slight excess of one element can move their energies by more than these misses.", "our_tests": "In r²SCAN, in five or six crystals of high symmetry, cells of over twice the size moved 24 single defects' formation energies by 2% on average (0.13 eV at most), and 10 vacancies' barriers by 2% (0.08 eV). One of those cells' 9 searches for an interstitial missed its lowest form, by 0.2 eV. Denser k-points moved such energies by under 1% on average, and prefactors by up to threefold. A second search, on another potential, repeated 20 of 20 defects' barriers, and VASP's single points differed on 13 by under 1% on average (0.04 eV at most). A search can still miss a lower form or route. ", "about": "As this defect travels it carries 1 Zr atom the other way. A migration barrier is the highest saddle of the lowest route found on which the defect advances without end, over the lowest form that has the same atoms, which needn't lie on that route. How much it carries depends on its number too, so the activation energy adds its formation energy, with atoms taken from or given to the bulk. That is an effective energy at 300 °C, with the chemical potentials that the bulk's single defects set at the exact composition. Rates are from classical harmonic transition-state theory, with the forms in equilibrium with each other, and are poor for barriers under about 0.15 eV. All methods use r²SCAN's vibrations of all the free atoms, in which any mode under 1.0 THz counts as that, but for a saddle's unstable one. Diffusion is that of a walk on the listed hops. A hop with no prefactor of its own takes that of r²SCAN's limiting one, and a form with no vibrations of its own takes the entropy of r²SCAN's lowest. The walk's count of parallel paths can be threefold off. The temperatures stand for a working chip, an accelerated test and the hottest step in making its wiring, at zero pressure. The current's force isn't calculated here. Lengths are in Å, volumes in Å³, charges in e and moments in μB. Bader charges are rough, and are left out where the program found their basins unstable.", "search": {"about": "The potential tried hops of near atoms of either element into an empty site, and of two in a chain where one alone fell back. The defect had to stay within about 5 Å across, with at most three further misplaced atoms or empty sites. It sought no saddle over 7 eV. r²SCAN screened the likely hops by single points, and refined the lowest routes by climbing-image elastic bands.", "on the potential": {"forms": 30, "elastic bands": 82}, "in r²SCAN": {"single points": 5, "relaxations": 1, "elastic bands": 2}}, "effective formation energy of its lowest form, eV": {"r²SCAN": 3.82, "PBEsol": 3.88, "RPBE": 3.53, "spread": "0.36 eV, or 10% of their mean size"}, "supercell": [[0.0, 13.2574, 0.0], [-13.2574, 0.0, 0.0], [-6.6287, 6.6287, 10.5964]], "perfect crystal, in r²SCAN": {"Si": {}, "Zr": {}}, "forms, with energies over each method's lowest": [{"form": 1, "energy, eV": {"r²SCAN": 0.0, "PBEsol": 0.0, "RPBE": 0.0}, "in r²SCAN": {"parts": [{"part": "Zr vacancy", "neighbours": {"Si": "4 at 2.81", "Zr": "1 at 2.86, 2 at 3.13, 4 at 3.42, 2 at 3.54, 2 at 3.55"}, "neighbours in the perfect cell": {"Si": "4 at 2.83", "Zr": "1 at 2.96, 2 at 3.17, 4 at 3.37, 4 at 3.53"}}], "structure": {"elements, in order": "Si32Zr63", "positions": [[-6.63, 13.2805, 1.3121], [-6.6328, 13.2569, 3.9801], [-13.2542, 13.2614, 1.3237], [-13.257, 13.2604, 3.973], [-9.9434, 3.3104, 3.9799], [-9.9445, 16.5699, 6.6304], [-6.63, 6.6037, 1.3171], [-6.6321, 6.6366, 3.9765], [-3.3062, 3.311, 3.977], [-16.569, 16.5722, 6.6233], [-13.2534, 6.6294, 1.3269], [-13.2593, 6.6273, 3.9659], [-13.2615, 6.6282, 6.6161], [-13.2587, 6.6518, 9.2843], [-9.9401, 9.9434, 3.9731], [-9.9353, 9.9398, 6.6196], [-6.6286, 6.6318, 6.6235], [-6.6257, 6.6328, 9.2729], [-3.3157, 9.941, 3.9658], [-16.5722, 9.9389, 6.6163], [-16.5486, 9.9416, 9.2842], [-9.92, 3.313, 1.312], [-13.2608, 13.2656, 6.6194], [-13.2593, 13.2327, 9.2788], [-9.9693, 9.9421, 9.2791], [-3.3389, 3.3124, 1.3184], [-6.6307, 13.2561, 6.6305], [-6.6248, 13.2581, 9.2694], [-16.568, 16.5751, 9.2728], [-9.9391, 9.9463, 1.3235], [-9.9425, 16.5758, 9.2696], [-3.3138, 9.947, 1.3271], [-4.3548, 1.0419, -0.0003], [-5.5852, 2.2553, 2.6997], [-4.3654, 12.2119, 2.6481], [-12.2051, 4.3604, 0.0001], [-10.9785, 1.0533, 0.0002], [-12.2072, 2.2709, 2.6465], [-10.9811, 12.2192, 2.6488], [-8.9013, 7.673, 2.6487], [-7.6877, 4.3578, 2.699], [-8.8953, 5.5817, 5.2952], [-7.6769, 15.5237, 5.3037], [-5.5828, 10.9954, 0.0001], [-4.3632, 7.6976, 0.0003], [-5.5895, 8.8953, 2.6425], [-4.3868, 5.556, 2.6279], [-2.2846, 7.6581, 2.6393], [-14.3053, 4.354, 2.6423], [-15.5322, 5.5806, 5.2863], [-14.3018, 15.5275, 5.2982], [-12.2115, 10.9892, 0.0001], [-10.986, 7.6791, -0.0001], [-12.2113, 8.901, 2.6456], [-10.9886, 5.5778, 2.6481], [-12.2107, 10.9897, 5.3133], [-10.99, 7.6764, 5.3013], [-12.2135, 8.8834, 7.8967], [-10.9939, 5.5831, 7.9482], [-8.8851, 14.3153, 2.6444], [-7.6724, 10.9935, 2.6465], [-8.9036, 12.2095, 5.3104], [-7.6731, 8.8987, 5.2984], [-5.5839, 10.9878, 5.2984], [-4.3626, 7.6682, 5.2861], [-5.5785, 8.8994, 7.95], [-17.6103, 5.5906, 7.9477], [-2.2702, 14.299, 2.649], [-14.2994, 10.989, 2.6456], [-15.5241, 12.2103, 5.3012], [-14.3055, 8.8949, 5.2925], [-15.53, 14.3017, 7.9477], [-14.3165, 10.9868, 7.896], [-8.9008, 5.5879, 0.0001], [-7.6073, 2.3357, 0.0001], [-12.2126, 4.3591, 5.2981], [-10.9912, 14.2973, 5.31], [-12.2182, 15.5241, 7.954], [-11.0154, 12.1851, 7.9678], [-8.9137, 14.2872, 7.9571], [-7.6764, 10.9823, 7.954], [-2.2454, 5.5798, -0.0005], [-1.067, 2.2714, 0.0], [-5.5819, 4.3612, 5.2828], [-4.3614, 14.3052, 5.2952], [-5.5829, 15.5297, 7.9509], [-17.6172, 12.2065, 7.9485], [-15.514, 7.6864, 7.9518], [-14.3012, 17.622, 7.95], [-8.8899, 12.2221, -0.0002], [-7.6717, 8.8767, 0.0], [-8.899, 7.6706, 7.9478], [-7.6708, 17.6177, 7.9508], [-2.2639, 12.2144, 0.0003], [-1.0456, 8.8976, 0.0001]]}}}], "hops, with energies likewise": [{"hop": 1, "from form": 1, "to form": 1, "moves": ["Zr goes 2.77 Å along about ⟨110⟩, from Zr's site to Zr's site"], "saddle, eV": {"r²SCAN": 0.8, "PBEsol": 0.7, "RPBE": 0.72}}, {"hop": 2, "from form": 1, "to form": 1, "moves": ["Zr goes 3.09 Å, from Zr's site to Zr's site"], "saddle, eV": {"r²SCAN": 1.76, "PBEsol": 1.64, "RPBE": 1.55}, "r²SCAN Vineyard prefactor from form 1, THz": 12.0}], "directions": {"in the basal plane": {"the hops in one period of r²SCAN's route, each in some orientation and sense": [2, 1], "limiting hop": {"r²SCAN": 2, "PBEsol": 2, "RPBE": 2}, "migration barrier, eV": {"r²SCAN": 1.76, "PBEsol": 1.64, "RPBE": 1.55, "spread": "0.21 eV, or 13% of their mean size"}, "activation energy, with its formation, eV": {"r²SCAN": 5.58, "PBEsol": 5.52, "RPBE": 5.07, "spread": "0.51 eV, or 9% of their mean size"}, "r²SCAN migration volume": 2.2, "rates": {"r²SCAN unstable mode, i THz": 3.3, "r²SCAN Vineyard prefactor from form 1, in the fixed cell, THz": 12.0, "prefactor with thermal expansion, as used, THz": 20.0, "log10 of the passages over one such saddle each way, per second, over the number of defects in the lowest form": {"100 °C": {"r²SCAN": -10.5, "PBEsol": -8.8, "RPBE": -7.6, "spread": 2.9}, "300 °C": {"r²SCAN": -2.2, "PBEsol": -1.1, "RPBE": -0.3, "spread": 1.9}, "400 °C": {"r²SCAN": 0.1, "PBEsol": 1.0, "RPBE": 1.7, "spread": 1.6}}}, "log10 of the defect's own diffusion coefficient at 300 °C, in cm²/s": {"r²SCAN": -17.2, "PBEsol": -16.1, "RPBE": -15.3}, "limiting saddle, in r²SCAN": {"moving atoms": [{"element": "Zr", "off the straight line": 0.0, "neighbours": {"Si": "2 at 2.61", "Zr": "4 at 3.14"}}], "structure": {"elements, in order": "Si32Zr63", "positions": [[-6.6403, 13.2663, 1.3087], [-6.6375, 13.245, 3.988], [-13.236, 13.236, 1.3245], [-13.2382, 13.2424, 3.9964], [-9.9555, 3.3056, 3.988], [-9.9457, 16.5744, 6.6227], [-6.8182, 6.8182, 1.3246], [-6.6249, 6.6359, 3.9247], [-3.3072, 3.3182, 3.9247], [-16.5787, 16.572, 6.6067], [-13.2663, 6.6402, 1.3404], [-13.281, 6.6354, 3.9536], [-13.2648, 6.6361, 6.6227], [-13.2642, 6.6523, 9.2919], [-9.9581, 9.9622, 3.9964], [-9.9433, 9.95, 6.6388], [-6.6285, 6.6218, 6.6068], [-6.6137, 6.6096, 9.2491], [-3.3076, 9.9195, 3.9536], [-16.5644, 9.9357, 6.6228], [-16.5482, 9.9364, 9.2919], [-9.9342, 3.3029, 1.3087], [-13.2505, 13.2572, 6.6388], [-13.2646, 13.2536, 9.3208], [-9.9469, 9.9359, 9.3208], [-3.1249, 3.1248, 1.3245], [-6.6261, 13.2548, 6.6227], [-6.6163, 13.2662, 9.2575], [-16.591, 16.5868, 9.2491], [-9.9646, 9.9645, 1.3246], [-9.9343, 16.5842, 9.2574], [-3.3028, 9.9342, 1.3404], [-4.3516, 1.035, 0.0096], [-5.5757, 2.2043, 2.6859], [-4.3655, 12.1943, 2.6479], [-12.1943, 4.3655, 0.0012], [-10.9793, 1.0443, -0.0027], [-12.2029, 2.2506, 2.6521], [-10.9781, 12.2224, 2.6614], [-8.9588, 7.7151, 2.6855], [-7.7388, 4.3674, 2.6859], [-8.9009, 5.5915, 5.2905], [-7.6654, 15.5351, 5.2958], [-5.5776, 11.0062, 0.0012], [-4.3674, 7.7389, -0.0369], [-5.5915, 8.9081, 2.6394], [-4.9713, 4.9717, 1.3247], [-2.3574, 7.5857, 2.6247], [-14.2924, 4.3516, 2.6394], [-15.5193, 5.5831, 5.3154], [-14.2975, 15.5237, 5.2987], [-12.2224, 10.9781, -0.0123], [-10.9976, 7.6925, -0.003], [-12.2213, 8.8988, 2.6518], [-11.0062, 5.5776, 2.6479], [-12.2184, 10.9821, 5.3363], [-11.0045, 7.6841, 5.311], [-12.2118, 8.8906, 7.9301], [-10.9945, 5.5881, 7.9459], [-8.8875, 14.313, 2.6488], [-7.6925, 10.9976, 2.6521], [-8.9069, 12.2139, 5.3187], [-7.6768, 8.903, 5.2987], [-5.5774, 10.9837, 5.2996], [-4.36, 7.6812, 5.3154], [-5.5674, 8.8877, 7.9345], [-17.6108, 5.5897, 7.9092], [-2.228, 14.2417, 2.6856], [-14.3017, 10.9793, 2.6518], [-15.5164, 12.1961, 5.311], [-14.3147, 8.8858, 5.2923], [-15.5317, 14.3054, 7.9468], [-14.3099, 10.9887, 7.9301], [-8.9081, 5.5915, 0.0097], [-7.5857, 2.3574, 0.0244], [-12.2168, 4.3657, 5.2996], [-10.9865, 14.2936, 5.3187], [-12.2203, 15.5296, 7.955], [-11.0184, 12.1821, 8.0585], [-8.9064, 14.2941, 7.9497], [-7.6709, 10.9802, 7.955], [-2.2042, 5.5757, -0.0369], [-0.9843, 2.228, -0.0364], [-5.5534, 4.3897, 5.1871], [-4.3516, 14.2996, 5.2905], [-5.5853, 15.5356, 7.9268], [-17.6124, 12.2061, 7.9459], [-15.5145, 7.686, 7.9532], [-14.3129, 17.6331, 7.9345], [-8.8988, 12.2212, -0.0027], [-7.7151, 8.9588, -0.0365], [-8.8951, 7.6688, 7.9468], [-7.6649, 17.6153, 7.9268], [-2.2506, 12.2029, -0.003], [-1.0556, 8.8875, 0.0003]]}}}, "along c": {"the hops in one period of r²SCAN's route, each in some orientation and sense": [2, 2], "limiting hop": {"r²SCAN": 2, "PBEsol": 2, "RPBE": 2}, "energies and rates": "the same as in the basal plane", "log10 of the defect's own diffusion coefficient at 300 °C, in cm²/s": {"r²SCAN": -17.3, "PBEsol": -16.3, "RPBE": -15.5}}}, "for reference, copper's vacancy, calculated alike": {"migration barrier, eV": {"r²SCAN": 0.81, "PBEsol": 0.82, "RPBE": 0.69}, "activation energy, with its formation, eV": {"r²SCAN": 1.96, "PBEsol": 2.07, "RPBE": 1.68}}, "doubts": ["Some of these results are doubtful; see the notes after them."], "notes_on_the_results": {"doubts": ["The search found other magnetic states, lower by up to 0.06 eV in r²SCAN. Their energies are used, but their structures weren't relaxed again. r²SCAN tends to overstate metals' magnetism."]}, "run_times": ["r²SCAN relaxation of the crystal, and its stresses in each functional, in our DFT code (6 atoms): 81 s on 16 vCPUs (AMD EPYC).", "r²SCAN relaxation in our DFT code, 2 runs (95 to 96 atoms): 6 to 8 s each on one H200.", "r²SCAN single point, with a search for lower electronic states, in our DFT code, 4 runs (95 to 96 atoms): 17 to 53 s each on one H200.", "PBEsol single point, with a search for lower electronic states, in our DFT code, 4 runs (95 to 96 atoms): 13 s each on one H200.", "RPBE single point, with a search for lower electronic states, in our DFT code, 4 runs (95 to 96 atoms): 13 to 17 s each on one H200.", "r²SCAN vibrations in our DFT code, 4 runs (95 to 96 atoms): 10 to 142 s each on one H200.", "search for forms and paths on a learned potential (95 atoms): 824 s on 16 vCPUs (AMD EPYC).", "r²SCAN single points on proposed structures in our DFT code (95 atoms): 11 s on one H200.", "r²SCAN climbing-image elastic band in our DFT code, 2 runs (95 atoms): 18 to 23 s each on one H200."]}